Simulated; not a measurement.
{"formula": "Na3POSe3", "space_group": "Cmc2_1", "property": "Bader charges", "method": {"name": "r²SCAN, with Bader's analysis of the density", "program": "our DFT code", "known_error": "In our tests on over 100 crystals, our DFT code's and VASP's mean charges of an element differed by 0.01 e in the median, and by about 0.3 e at most, in perchlorates, where our DFT code's match a calculation with all the electrons."}, "notes": ["A Bader charge is not an oxidation state: in a salt it's usually smaller, and in an alloy it also counts how the atoms share the space.", "Our own script averages the atoms' charges, and gives any maximum of the density on a bond between two like atoms of a non-metal or metalloid to those atoms.", "The remaining notes are on the crystal's structure and ground state.", "The gap in r²SCAN is typically 20 to 30% too narrow, by our tests."], "values": {"mean_charges_e": {"Na": 0.87, "P": 1.53, "O": -1.57, "Se": -0.85}, "mean_basin_volumes_Å3": {"Na": 9.8, "P": 11.3, "O": 18.6, "Se": 40.8}}, "structure": {"cell": {"a": 9.845, "b": 12.169, "c": 6.077}, "sites": [["Na", "4a", 0, 0.1454, 0], ["Na", "8b", 0.2001, 0.3844, 0.0728], ["P", "4a", 0, 0.2939, 0.4425], ["O", "4a", 0, 0.3083, 0.1921], ["Se", "4a", 0, 0.1144, 0.5181], ["Se", "8b", 0.1854, 0.367, 0.5848]], "relaxed_in": "r²SCAN", "starting_structure": "a guess, made by putting other elements into another crystal's structure, and relaxing or resizing it with learned potentials"}, "ground_state": {"method": "r²SCAN", "program": "our DFT code", "energy_above_hull_meV_per_atom": 0, "magnetic_order": "none"}, "run_times": {"this_property": ["Our DFT code, r²SCAN single point with Bader charges (16 atoms, 96 k-points): 36 s on 4 vCPUs (Intel Xeon)."]}}